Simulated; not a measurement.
{"material": "Cmcm TiSi₂(010) on I4/mmm Ca₄Sb₂O(001)", "family": "metals on semiconductors and insulators", "design": {"substrate": "Ca4Sb2O", "film": "TiSi2 Cmcm", "fit": 1}, "method": "One abrupt interface between two stoichiometric slabs in vacuum, at 0 K, with the film strained to the substrate. Indices are on the axes of each space group's standard setting. Each crystal was relaxed beforehand in r²SCAN+rVV10 in VASP. The learned potential PET-MAD ranked its faces and endings, and with D3 chose the arrangement, and but for magnetic metals and some other magnets set the film's thinning and inner displacements and each slab's far face, which DFT holds as they are. r²SCAN+rVV10 in our DFT code (PAW, 480 eV, dipole correction) relaxed up to 6 Å on each side of the interface, and the same atoms of each slab alone, for up to three pairs of endings. The values are those of the pair with the highest work of separation less the cost of its two cuts, which is the potential's less what the bare slabs gain in DFT. Band edges are those of the unstrained bulk crystals in HSE06, plus any spin–orbit shift from r²SCAN in VASP, lined up by the atoms' potentials in each slab's middle, and followed to the interface along any field there.", "check_against_measurements": {"summary": "The barriers were compared with published measurements on 249 pairs, whatever face was measured and with a pair's two barriers related by its measured gap, and were 0.45 eV off for electrons and 0.53 for holes (root mean square), with the largest misses on wide gaps. Their differences between two substrates under one metal beat predicting none, though for electrons only narrowly without the gaps of over 5 eV, but those between two metals on one substrate didn't: they were 0.44 eV off against 0.38, though 70% of those measured at 0.2 eV or more had the right sign. The works were compared with those of 62 pairs, mostly from liquid drops on ceramics or glass and then raised by 28% (the median by which the solid metals' calculated surface energies exceed their liquids' measured surface tensions), and were 0.76 J/m² too high on average, most of all on nitrides, SiC and diamond, and their differences were worse than predicting none (1.04 against 0.54 J/m²). The dipole is unchecked. Where two metals' barriers were calculated to differ by 0.65 eV or more, the measured difference was typically a third of that, so a ranking of metals is the calculation's, and may not hold in real contacts. The 25 electron barriers that were calculated at 0.6 eV or less, with 1.5 eV or more for holes, were 0.5 eV too low on average. About a fifth of the library was added after this comparison: most of its magnets, ordered alloys and semimetals, every crystal of over 24 atoms, and those with Pr, Nd or a noble gas. Eleven electron barriers with those metals, seven of them Cr's, were then 0.77 eV off, or 0.43 without Cr on BN, which was 2.2 eV too low. Three more were stopped unfinished.", "properties": {"electron barrier": {"bar": "missed, with an error in a change of substrate of 0.63 eV, against a bar of 0.40 and 1.31 for predicting no change", "least_change_taken_as_resolved": "0.65 eV"}, "hole barrier": {"bar": "missed, with an error in a change of substrate of 0.80 eV, against a bar of 0.40 and 1.71 for predicting no change", "least_change_taken_as_resolved": "0.8 eV"}}, "failed": {"a barrier's change between two metals on one substrate": "an error of 0.44 eV, against a bar of 0.40 and 0.38 for predicting no change", "work of separation": "an error in a change of 1.04 J/m², against a bar of 0.45 and 0.54 for predicting no change"}}, "known_limit": "Against measurements of liquid metals on crystals with a gap, this method's works of separation did worse than predicting no change. They are those of ideal, clean faces, and can be many times the measured ones, above all on diamond, SiC and nitrides. Our DFT code often warns that a k-mesh, which is shifted off Γ, lacks the crystal's symmetry. For 107 bulk crystals with that warning, the HSE06 gaps were within 0.1 eV of VASP's. Its effect on the slabs is untested.", "warnings": ["Nothing tests how far the two crystals would react in time, or whether this interface could be grown. Other faces, endings or oxygen contents can give very different values."], "substrate": {"formula": "Ca4Sb2O", "space_group": "I4/mmm", "lattice_lengths_A": [4.679, 4.679, 16.253], "face": "(001)", "cells_in_the_ending": 1, "outer_planes_before_relaxing": "Ca, Sb at 0.4 Å, Ca₂O at 2.7 Å", "on_the_relaxed_bare_face": "each element's outermost atom lies at a depth of 0.0 Å for Ca, 0.2 Å for Sb and 2.5 Å for O", "hse06_gap_eV": 1.36, "r2scan_rvv10_gap_without_spin_orbit_coupling_eV": 1.24, "spin_orbit_coupling_included": true, "bare_ionisation_energy_eV": 4.02, "bare_electron_affinity_eV": 2.66}, "film": {"formula": "TiSi2", "space_group": "Cmcm", "lattice_lengths_A": [3.522, 13.501, 3.563], "face": "(010)", "cells_in_the_ending": 1, "outer_planes_before_relaxing": "Ti, Si at 0.6 Å, Si at 2.2 Å, Ti at 2.8 Å", "on_the_relaxed_bare_face": "each element's outermost atom lies at a depth of 0.0 Å for Si and 0.5 Å for Ti", "note": "The lattice lengths are the unstrained crystal's, and the bare levels the strained film's.", "bare_work_function_eV": 3.95}, "fit": "9 cells of TiSi₂(010) on 5 of Ca₄Sb₂O(001), with [001] along [2-10], in 109.5 Å² and 213 atoms; the film is strained by −1.0% and −2.1% in the plane and +0.9% along its normal", "values": {"electron_barrier_eV": 0.37, "hole_barrier_eV": 0.99, "work_of_separation_J_per_m2": 1.07, "shortest_distance_across_A": 2.89, "interface_dipole_eV": 0.92}, "standard_errors": {"work_of_separation_J_per_m2": 0.08, "electron_barrier_eV": 0.01, "hole_barrier_eV": 0.01, "interface_dipole_eV": 0.14, "shortest_distance_across_A": 0.07}, "definitions": {"electron_barrier_eV": "The substrate's conduction edge less the Fermi level.", "hole_barrier_eV": "The Fermi level less the substrate's valence edge.", "work_of_separation_J_per_m2": "The energy to part the interface into two relaxed slabs, with the film still strained.", "shortest_distance_across_A": "The shortest distance between an atom of the substrate and one of the film.", "interface_dipole_eV": "How far joining raises the film's levels against the substrate's, from where a common vacuum level puts them.", "standard_errors": "Rough allowances for tied endings, a field in a slab, charge in r²SCAN's bands or a semimetal's gap on the k-mesh. They aren't statistical, and leave out the method's own error."}, "search": ["the learned potential PET-MAD, with D3's dispersion, relaxed 30 placings of 3 pairs of endings, and has a work of separation of 1.31 J/m² for this one", "Ca₄Sb₂O ends, before relaxing and in one cell of its face, in Ca, Sb at 0.4 Å, Ca₂O at 2.7 Å", "TiSi₂ ends, before relaxing and in one cell of its face, in Ti, Si at 0.6 Å, Si at 2.2 Å, Ti at 2.8 Å"], "other_endings": ["in the same DFT with TiSi₂ ending in Si, Ti at 0.6 Å, Si₂ at 2.6 Å, which ranks 0.04 J/m² behind: electron barrier 0.39 eV, hole barrier 0.97 eV, dipole +1.20 eV and work of separation 0.91 J/m², with a bare work function of 4.25 eV for TiSi₂ and Si–Sb nearest across (its joined cell's furthest atom, of Si, moved 0.43 Å)", "in the same DFT with TiSi₂ ending in Si₂, Ti at 2.0 Å, Si at 2.6 Å, which ranks 0.08 J/m² behind: electron barrier 0.70 eV, hole barrier 0.67 eV, dipole +1.95 eV and work of separation 1.04 J/m², with a bare work function of 5.31 eV for TiSi₂ and Si–Sb nearest across (its joined cell's furthest atom, of Si, moved 0.32 Å)", "another pair of endings ties with the first, in this ranking or in the potential's alone, so its values could have come first"], "bonding": "shortest distance across 2.89 Å (Ti–Sb, the film's atom first); contacts within 1.17 times their covalent radii and 0.7 Å of both atoms' shortest: Ti–Sb 4.6 per nm² at 2.89–3.17 Å, Si–Ca 4.6 per nm² at 2.91–3.24 Å, Ti–Ca 11.0 per nm² at 3.06–3.60 Å", "structure": {"cell_A": [[4.679, 9.358, 0.0], [-9.358, 4.679, 0.0], [0.0, 0.0, 50.4]], "symbols": "Ca Sb Ca Ca O Sb Ca Ca Sb Ca Ca O Sb Ca Ca Sb Ca Ca O Sb Ca Ca Sb Ca Ca O Sb Ca Ca Sb Ca Ca O Sb Ca Ca Sb Ca Ca O Sb Ca Ca Sb Ca Ca O Sb Ca Ca Sb Ca Ca O Sb Ca Ca Sb Ca Ca O Sb Ca Ca Sb Ca Ca O Sb Ca Ca Sb Ca Ca O Sb Ca Ca Sb Ca Ca O Sb Ca Ca Sb Ca Ca O Sb Ca Ca Sb Ca Ca O Sb Ca Ca Sb Ca Ca O Sb Ca Si Si Ti Si Si Ti Si Si Ti Si Si Ti Si Si Ti Si Si Ti Si Si Ti Si Si Ti Si Si Ti Si Si Ti Si Si Ti Si Si Ti Si Si Ti Si Si Ti Si Si Ti Si Si Ti Si Si Ti Si Si Ti Si Si Ti Si Si Ti Si Si Ti Si Si Ti Si Si Ti Si Si Ti Si Si Ti Si Si Ti Si Si Ti Si Si Ti Si Si Ti Si Si Ti Si Si Ti Si Si Ti Si Si Ti Si Si Ti Si Si Ti Si Si Ti", "substrate_atoms": 105, "positions_from_the_learned_potential_A": [[-4.68, 4.68, 7.52], [-2.34, 7.02, 7.76], [-2.34, 9.35, 10.04], [0.0, 7.02, 10.05], [-0.0, 9.36, 9.99], [-2.34, 7.02, 12.31], [-0.0, 9.36, 12.73], [-2.34, 7.02, 15.49], [-0.0, 9.36, 15.91], [-0.0, 7.02, 18.17], [-2.34, 9.36, 18.17], [-2.34, 7.02, 18.17], [-0.0, 9.36, 20.44], [-2.34, 7.02, 20.86], [-4.68, 4.68, 23.61], [-2.34, 7.02, 24.04], [-2.34, 4.68, 26.33], [-4.67, 7.0, 26.21], [-4.67, 4.67, 26.27], [-2.4, 7.0, 28.69], [0.01, 9.38, 28.85], [-4.68, 9.36, 7.52], [-2.34, 11.7, 7.76], [-7.02, 4.68, 10.04], [0.0, 11.7, 10.05], [-4.68, 4.68, 9.99], [-2.34, 11.7, 12.31], [-4.68, 4.68, 12.73], [-2.34, 11.7, 15.49], [-4.68, 4.68, 15.91], [-0.0, 11.7, 18.17], [-7.02, 4.68, 18.17], [-2.34, 11.7, 18.17], [-4.68, 4.68, 20.44], [-2.34, 11.7, 20.86], [-4.68, 9.36, 23.61], [-2.34, 11.7, 24.04], [-2.35, 9.36, 26.29], [-4.68, 11.69, 26.33], [-4.67, 9.36, 26.27], [-2.37, 11.78, 28.68], [-4.83, 4.66, 28.76], [-4.68, 14.04, 7.52], [-7.02, 7.02, 7.76], [-7.02, 9.35, 10.04], [-4.68, 7.02, 10.05], [-4.68, 9.36, 9.99], [-7.02, 7.02, 12.31], [-4.68, 9.36, 12.73], [-7.02, 7.02, 15.49], [-4.68, 9.36, 15.91], [-4.68, 7.02, 18.17], [2.34, 4.68, 18.17], [-7.02, 7.02, 18.17], [-4.68, 9.36, 20.44], [-7.02, 7.02, 20.86], [-9.36, 4.68, 23.61], [-7.02, 7.02, 24.04], [-7.03, 4.67, 26.22], [-0.0, 2.35, 26.21], [4.67, 9.35, 26.27], [-7.02, 7.01, 28.4], [-4.67, 9.16, 28.77], [0.0, 4.68, 7.52], [2.34, 7.02, 7.76], [2.34, 9.35, 10.04], [-4.68, 11.7, 10.05], [-4.68, 14.04, 9.99], [2.34, 7.02, 12.31], [4.68, 9.36, 12.73], [2.34, 7.02, 15.49], [4.68, 9.36, 15.91], [-4.68, 11.7, 18.17], [2.34, 9.36, 18.17], [2.34, 7.02, 18.17], [4.68, 9.36, 20.44], [2.34, 7.02, 20.86], [0.0, 4.68, 23.61], [2.34, 7.02, 24.04], [-7.01, 9.36, 26.21], [-0.0, 7.01, 26.29], [-0.0, 4.69, 26.28], [2.38, 6.94, 28.68], [-0.04, 0.16, 28.76], [0.0, 9.36, 7.52], [-2.34, 2.34, 7.76], [-2.34, 4.68, 10.04], [0.0, 2.34, 10.05], [-0.0, 4.68, 9.99], [-2.34, 2.34, 12.31], [-0.0, 4.68, 12.73], [-2.34, 2.34, 15.49], [-0.0, 4.68, 15.91], [-0.0, 2.34, 18.17], [-2.34, 4.68, 18.17], [-2.34, 2.34, 18.17], [-0.0, 4.68, 20.44], [-2.34, 2.34, 20.86], [0.0, 9.36, 23.61], [-2.34, 2.34, 24.04], [2.35, 9.35, 26.28], [-4.68, 2.35, 26.28], [0.0, 9.36, 26.41], [-2.27, 2.37, 28.66], [0.18, 4.68, 28.76], [1.55, 8.65, 42.88], [3.89, 9.43, 42.87], [3.11, 7.87, 40.84], [2.33, 10.21, 40.33], [-4.69, 11.77, 38.7], [3.89, 9.43, 38.07], [3.1, 7.88, 36.09], [2.33, 10.22, 36.08], [1.54, 8.68, 34.11], [3.9, 9.42, 33.48], [3.15, 8.02, 31.68], [-3.77, 13.21, 31.47], [-1.57, 2.41, 42.88], [0.78, 3.19, 42.87], [-0.01, 1.63, 40.84], [-0.79, 3.97, 40.33], [-7.81, 5.53, 38.7], [0.77, 3.19, 38.07], [-0.0, 1.63, 36.1], [-0.79, 3.97, 36.08], [-1.57, 2.41, 34.12], [0.78, 3.16, 33.41], [0.05, 1.52, 31.77], [-7.03, 7.08, 31.27], [-0.01, 5.53, 42.88], [2.34, 6.31, 42.87], [1.55, 4.75, 40.84], [0.77, 7.09, 40.33], [-6.25, 8.65, 38.7], [2.33, 6.31, 38.07], [1.55, 4.76, 36.1], [0.77, 7.1, 36.08], [0.01, 5.51, 34.13], [2.31, 6.35, 33.4], [1.45, 4.72, 31.75], [-5.61, 10.35, 31.43], [-4.69, 11.77, 42.88], [-2.34, 12.55, 42.87], [-3.13, 10.99, 40.84], [-3.91, 13.33, 40.33], [-1.57, 10.21, 38.7], [-2.35, 12.55, 38.07], [-3.12, 10.99, 36.1], [-3.91, 13.33, 36.08], [-4.69, 11.77, 34.13], [-2.33, 12.52, 33.42], [-3.18, 10.85, 31.7], [-0.91, 11.72, 31.36], [-7.81, 5.53, 42.88], [-5.46, 6.31, 42.87], [-6.25, 4.75, 40.84], [-7.03, 7.09, 40.33], [-4.69, 3.97, 38.7], [-5.47, 6.31, 38.07], [-6.25, 4.75, 36.1], [-7.03, 7.09, 36.08], [-7.79, 5.52, 34.12], [-5.48, 6.35, 33.4], [-6.14, 4.77, 31.75], [-3.78, 5.7, 31.47], [-6.25, 8.65, 42.88], [-3.9, 9.43, 42.87], [-4.69, 7.87, 40.84], [-5.47, 10.21, 40.33], [-3.13, 7.09, 38.7], [-3.91, 9.43, 38.07], [-4.69, 7.88, 36.1], [-5.47, 10.22, 36.08], [-6.27, 8.66, 34.12], [-3.92, 9.44, 33.48], [-4.75, 8.0, 31.77], [-2.31, 8.52, 31.37], [-1.57, 10.21, 42.88], [0.78, 10.99, 42.87], [-0.01, 9.43, 40.84], [-0.79, 11.77, 40.33], [1.55, 8.65, 38.7], [0.77, 10.99, 38.07], [-0.01, 9.43, 36.1], [-0.79, 11.77, 36.08], [-1.56, 10.18, 34.12], [0.74, 11.03, 33.41], [-0.01, 9.42, 31.79], [2.3, 10.35, 31.37], [-4.69, 3.97, 42.88], [-2.34, 4.75, 42.87], [-3.13, 3.19, 40.84], [-3.91, 5.53, 40.33], [-1.57, 2.41, 38.7], [-2.35, 4.75, 38.07], [-3.13, 3.2, 36.1], [-3.91, 5.54, 36.08], [-4.71, 3.99, 34.13], [-2.36, 4.75, 33.46], [-3.31, 3.28, 31.71], [-0.91, 3.81, 31.5], [-3.13, 7.09, 42.88], [-0.78, 7.87, 42.87], [-1.57, 6.31, 40.84], [-2.35, 8.65, 40.33], [-0.01, 5.53, 38.7], [-0.79, 7.87, 38.07], [-1.57, 6.31, 36.1], [-2.35, 8.64, 36.08], [-3.13, 7.1, 34.12], [-0.76, 7.84, 33.43], [-1.41, 6.23, 31.74], [0.88, 7.13, 31.35]], "relaxed_positions_A": [[-4.68, 4.68, 7.52], [-2.34, 7.02, 7.76], [-2.34, 9.35, 10.04], [0.0, 7.02, 10.05], [-0.0, 9.36, 9.99], [-2.34, 7.02, 12.31], [0.0, 9.36, 12.73], [-2.34, 7.02, 15.49], [0.0, 9.36, 15.91], [0.0, 7.02, 18.17], [-2.34, 9.36, 18.17], [-2.34, 7.02, 18.17], [0.0, 9.36, 20.44], [-2.34, 7.02, 20.86], [-4.68, 4.68, 23.61], [-2.34, 7.02, 24.04], [-2.34, 4.68, 26.33], [-4.68, 7.01, 26.22], [-4.67, 4.67, 26.22], [-2.41, 7.03, 28.63], [0.01, 9.38, 28.87], [-4.68, 9.36, 7.52], [-2.34, 11.7, 7.76], [-7.02, 4.68, 10.04], [0.0, 11.7, 10.05], [-4.68, 4.68, 9.99], [-2.34, 11.7, 12.31], [-4.68, 4.68, 12.73], [-2.34, 11.7, 15.49], [-4.68, 4.68, 15.91], [0.0, 11.7, 18.17], [-7.02, 4.68, 18.17], [-2.34, 11.7, 18.17], [-4.68, 4.68, 20.44], [-2.34, 11.7, 20.86], [-4.68, 9.36, 23.61], [-2.34, 11.7, 24.04], [-2.34, 9.37, 26.29], [-4.68, 11.7, 26.33], [-4.68, 9.37, 26.23], [-2.32, 11.76, 28.62], [-4.81, 4.67, 28.86], [-4.68, 14.04, 7.52], [-7.02, 7.02, 7.76], [-7.02, 9.35, 10.04], [-4.68, 7.02, 10.05], [-4.68, 9.36, 9.99], [-7.02, 7.02, 12.31], [-4.68, 9.36, 12.73], [-7.02, 7.02, 15.49], [-4.68, 9.36, 15.91], [-4.68, 7.02, 18.17], [2.34, 4.68, 18.17], [-7.02, 7.02, 18.17], [-4.68, 9.36, 20.44], [-7.02, 7.02, 20.86], [-9.36, 4.68, 23.61], [-7.02, 7.02, 24.04], [-7.02, 4.67, 26.23], [-0.0, 2.35, 26.23], [4.67, 9.35, 26.23], [-7.02, 7.02, 28.42], [-4.69, 9.2, 28.82], [0.0, 4.68, 7.52], [2.34, 7.02, 7.76], [2.34, 9.35, 10.04], [-4.68, 11.7, 10.05], [-4.68, 14.04, 9.99], [2.34, 7.02, 12.31], [4.68, 9.36, 12.73], [2.34, 7.02, 15.49], [4.68, 9.36, 15.91], [-4.68, 11.7, 18.17], [2.34, 9.36, 18.17], [2.34, 7.02, 18.17], [4.68, 9.36, 20.44], [2.34, 7.02, 20.86], [0.0, 4.68, 23.61], [2.34, 7.02, 24.04], [-7.02, 9.36, 26.23], [-0.01, 7.02, 26.29], [-0.01, 4.69, 26.22], [2.33, 6.95, 28.62], [-0.02, 0.14, 28.82], [0.0, 9.36, 7.52], [-2.34, 2.34, 7.76], [-2.34, 4.68, 10.04], [0.0, 2.34, 10.05], [-0.0, 4.68, 9.99], [-2.34, 2.34, 12.31], [0.0, 4.68, 12.73], [-2.34, 2.34, 15.49], [0.0, 4.68, 15.91], [0.0, 2.34, 18.17], [-2.34, 4.68, 18.17], [-2.34, 2.34, 18.17], [0.0, 4.68, 20.44], [-2.34, 2.34, 20.86], [0.0, 9.36, 23.61], [-2.34, 2.34, 24.04], [2.34, 9.35, 26.28], [-4.67, 2.35, 26.28], [0.0, 9.36, 26.31], [-2.27, 2.34, 28.61], [0.15, 4.69, 28.86], [1.55, 8.64, 42.99], [3.9, 9.42, 42.98], [3.11, 7.86, 40.95], [2.33, 10.2, 40.44], [-4.69, 11.76, 38.81], [3.89, 9.42, 38.18], [3.1, 7.87, 36.18], [2.33, 10.21, 36.18], [1.54, 8.67, 34.19], [3.89, 9.44, 33.48], [3.15, 7.96, 31.74], [-3.83, 13.25, 31.62], [-1.57, 2.4, 42.99], [0.78, 3.18, 42.98], [-0.01, 1.62, 40.95], [-0.79, 3.96, 40.44], [-7.81, 5.52, 38.81], [0.77, 3.18, 38.18], [-0.01, 1.62, 36.18], [-0.78, 3.96, 36.18], [-1.57, 2.4, 34.22], [0.78, 3.15, 33.47], [0.04, 1.55, 31.74], [-7.03, 7.08, 31.31], [-0.01, 5.52, 42.99], [2.34, 6.3, 42.98], [1.55, 4.74, 40.95], [0.77, 7.08, 40.44], [-6.25, 8.64, 38.81], [2.33, 6.3, 38.18], [1.55, 4.75, 36.18], [0.77, 7.09, 36.17], [0.0, 5.53, 34.18], [2.32, 6.34, 33.49], [1.48, 4.72, 31.78], [-5.54, 10.28, 31.59], [-4.69, 11.76, 42.99], [-2.34, 12.54, 42.98], [-3.13, 10.98, 40.95], [-3.91, 13.32, 40.44], [-1.57, 10.2, 38.81], [-2.35, 12.54, 38.18], [-3.12, 10.98, 36.18], [-3.91, 13.32, 36.17], [-4.69, 11.76, 34.19], [-2.33, 12.52, 33.51], [-3.17, 10.89, 31.82], [-0.88, 11.73, 31.44], [-7.81, 5.52, 42.99], [-5.46, 6.3, 42.98], [-6.25, 4.74, 40.95], [-7.03, 7.08, 40.44], [-4.69, 3.96, 38.81], [-5.47, 6.3, 38.18], [-6.25, 4.75, 36.18], [-7.03, 7.08, 36.17], [-7.8, 5.53, 34.19], [-5.47, 6.34, 33.46], [-6.17, 4.76, 31.79], [-3.82, 5.63, 31.61], [-6.25, 8.64, 42.99], [-3.9, 9.42, 42.98], [-4.69, 7.86, 40.95], [-5.47, 10.2, 40.44], [-3.13, 7.08, 38.81], [-3.91, 9.42, 38.18], [-4.69, 7.87, 36.18], [-5.47, 10.21, 36.17], [-6.26, 8.64, 34.19], [-3.91, 9.39, 33.5], [-4.73, 7.94, 31.73], [-2.34, 8.57, 31.37], [-1.57, 10.2, 42.99], [0.78, 10.98, 42.98], [-0.01, 9.42, 40.95], [-0.79, 11.76, 40.44], [1.55, 8.64, 38.81], [0.77, 10.98, 38.18], [-0.01, 9.42, 36.18], [-0.78, 11.76, 36.17], [-1.56, 10.18, 34.19], [0.76, 10.99, 33.45], [-0.01, 9.42, 31.78], [2.32, 10.29, 31.38], [-4.69, 3.96, 42.99], [-2.34, 4.74, 42.98], [-3.13, 3.18, 40.95], [-3.91, 5.52, 40.44], [-1.57, 2.41, 38.81], [-2.35, 4.74, 38.18], [-3.13, 3.19, 36.18], [-3.91, 5.53, 36.18], [-4.7, 3.97, 34.18], [-2.35, 4.74, 33.53], [-3.26, 3.24, 31.77], [-0.88, 3.86, 31.62], [-3.13, 7.08, 42.99], [-0.78, 7.86, 42.98], [-1.57, 6.3, 40.95], [-2.35, 8.64, 40.44], [-0.01, 5.52, 38.81], [-0.79, 7.86, 38.18], [-1.57, 6.3, 36.18], [-2.35, 8.64, 36.18], [-3.13, 7.09, 34.22], [-0.78, 7.87, 33.46], [-1.44, 6.25, 31.8], [0.86, 7.11, 31.42]], "largest_force_eV_per_A": 0.087}, "run_times": ["structure search with the learned potential PET-MAD and D3 (213 atoms): 329 s on 16 vCPUs (AMD EPYC).", "r²SCAN+rVV10 potentials and edges of a bulk crystal in our DFT code (7 atoms): 9 s on 16 vCPUs (AMD EPYC).", "HSE06 band edges of a bulk crystal in our DFT code (7 atoms): 9 s on 16 vCPUs (AMD EPYC).", "r²SCAN+rVV10 relaxation of a slab in our DFT code, 8 runs (105 to 213 atoms): 36 to 2,787 s each on 16 vCPUs (AMD EPYC, Intel Xeon).", "r²SCAN+rVV10 single point of a slab in our DFT code, 3 runs (213 atoms): 350 to 675 s each on 60 vCPUs (AMD EPYC, Intel Xeon).", "r²SCAN+rVV10 single point of a slab in our DFT code, 4 runs (105 to 108 atoms): 111 to 169 s each on 16 vCPUs (AMD EPYC, Intel Xeon)."]}